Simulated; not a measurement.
{"formula": "Cr2Pt8P", "space_group": "P4/mmm", "property": "magnetocrystalline anisotropy and orbital moments", "method": {"name": "r²SCAN with spin–orbit coupling, by second variation with a local stand-in for r²SCAN's exchange–correlation kernel in the spins' response", "program": "dft", "known_error": "On 20 ferromagnetic metals in our tests, given their measured structures and orders, it had the measured easy direction for 15 and the anisotropy constant within a factor of two for 10, but another order can reverse its sign."}, "notes": ["Orbital moments are means over a site's atoms, within atomic spheres, in second variation, and positive where parallel to the atom's spin.", "With so heavy an element, second variation can be a third off a self-consistent result.", "The finest k-mesh has 7,776 points, with 98 empty bands and a smearing of 0.1 eV.", "The anisotropy is for 0 K, and includes the dipolar energy. We haven't tested the orbital moments against measurements.", "An element's sites are numbered as they come in the structure.", "The remaining notes are on the crystal's structure and ground state.", "r²SCAN can give a metal moments that are too large, or that the real one lacks, and can choose the wrong order."], "values": {"anisotropy_constant_MJ_per_m3": -1.53, "anisotropy_energy_meV_per_magnetic_atom": -0.78, "easy_plane_at_right_angles_to": "c", "direction_is_clear_of_the_k_point_error": true, "field_that_turns_it_out_of_the_plane_T": 8.7, "spin_magnetisation_T": 0.44, "orbital_moments_μB": {"spins along c": {"Cr": 0.142, "Pt1": 0.067, "Pt2": 0.09, "P": 0.0}, "spins along a": {"Cr": 0.147, "Pt1": 0.096, "Pt2": 0.055, "P": 0.003}}}, "structure": {"cell": {"a": 3.898, "c": 10.838}, "sites": [["Cr", "2g", 0, 0, 0.3227], ["Pt", "2e", 0, 0.5, 0.5], ["Pt", "2h", 0.5, 0.5, 0.319], ["Pt", "4i", 0, 0.5, 0.1344], ["P", "1c", 0.5, 0.5, 0]], "relaxed_in": "r²SCAN", "starting_structure": "a guess, made by putting other elements into another crystal's structure, and relaxing or resizing it with learned potentials"}, "ground_state": {"method": "r²SCAN", "program": "dft", "energy_above_hull_meV_per_atom": 0, "magnetic_order": "ferromagnetic"}, "notes_on_the_results": {"notes": ["Spin–orbit coupling is added to the collinear state by second variation. In r²SCAN the spin moments within atomic spheres are Cr 3.17, Pt1 −0.11, P −0.03 μB.", "The spins lie in the plane at right angles to c. Along c they cost 0.78 meV per magnetic atom more, so K = −1.53 MJ/m³, to within about 0.39 from the k-points and their smearing.", "In meV per magnetic atom, the energy along a less that along c is made of −0.76 from spin–orbit coupling in second variation and −0.02 from the dipolar fields of every atom's moment (without a sample's shape). Half the change in each element's spin–orbit energy is Cr +0.06, Pt −0.87, P −0.01. That splits what two elements cause together equally between them, and would add up to the first part if second order were exact.", "As a magnet it has no easy axis, and so no magnetic hardness."]}, "run_times": {"this_property": ["r²SCAN single point with force-theorem magnetic anisotropy, 3 runs (11 atoms, 288 k-points, spin-polarised): from 46 s to 4.1 min (7,776-point k-mesh for the non-self-consistent bands) on 16 vCPUs (AMD EPYC), summing to 6.6 min.", "pymatgen, Ewald sums of magnetic dipoles: 1 s on 4 vCPUs (AMD EPYC).", "Together these used 1.8 vCPU-hours."]}}